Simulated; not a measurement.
{"series": "Wet etching by water, helped by H₃PO₄, with 3 further water molecules: Si–GeH₃, with OH or GeH₃ on the centre", "what_changes": "the number of GeH₃ groups on the centre", "about": "These values are gathered from the members' own records, and the series may have further members that aren't given here. A pair of members is compared in the methods that have both. The methods disagree on it if two put it in opposite orders, each by more than any stated margin, and it's otherwise too close to tell if one is within that margin. Signs are counted likewise. A percentage is null where the mean size is within the margin. Agreement between methods doesn't show that they're right.", "quantities": [{"quantity": "the free-energy barrier at 25 °C, in kJ/mol, as the largest rise from the separate reactants, their complex or an intermediate", "methods_and_checks": ["Each cluster is a free molecule, whose name gives the bond that breaks after a dash, or as atoms 1 and 2 of its SMILES, and one step's rate isn't a film's etch rate. The functionals' values are def2-TZVPD single points by PySCF 2.15.1, in SMD water unless another continuum is named, on B3LYP-D4's structures, which a learned potential proposed, and with B3LYP-D4's vibrations. Any CCSD(T) is Psi4 1.11's DLPNO, with MP2's correction to the basis limit and ωB97M-V's solvation. The separate reactants are the cluster alone, and the etchant with its waters, each at 1 mol/L but for water, which is pure. Every method's barrier is along the path whose top is the lowest found by ωB97M-V, though it may start from a minimum beside that path, and every method's highest free energy is on that same path, which needn't be the lowest by the other methods. These calculations missed their check against measurements. ωB97M-V's barriers are 13 kJ/mol (17%) off on average for molecules in water, and order 49 of 53 clearly different pairs rightly, but its differences are about as far off as the measured ones are large. Against films' etch rates it's 27 kJ/mol (30%) off for Si, Ge and their compounds, and 44 (54%) too low for metals' oxides. It orders only 24 of 35 clear pairs of films rightly, and wrongly makes nitride faster than silica in dilute HF, and Ge slower than Si in H₂O₂.", "Water's own path also runs in such a bath, so a barrier above water's doesn't mean that this etchant slows the step."], "members": [{"member": "Si(OH)₃–GeH₃", "note": "Associative.", "ωB97M-V": 89.7, "PBE0-D3(BJ)": 84.9, "r²SCAN-D4": 80.5, "LC-ωPBE-D3(BJ)": 102.3, "ωB97M-V in C-PCM": 86.7}, {"member": "Si(GeH₃)(OH)₂–GeH₃", "note": "Associative.", "ωB97M-V": 86.0, "PBE0-D3(BJ)": 79.9, "r²SCAN-D4": 74.9, "LC-ωPBE-D3(BJ)": 97.6, "ωB97M-V in C-PCM": 81.9}, {"member": "Si(GeH₃)₂(OH)–GeH₃", "note": "Direct.", "ωB97M-V": 96.5, "PBE0-D3(BJ)": 96.4, "r²SCAN-D4": 94.4, "LC-ωPBE-D3(BJ)": 111.1, "ωB97M-V in C-PCM": 104.2}, {"member": "Si(GeH₃)₃–GeH₃", "note": "Direct. Its record lists a doubt.", "ωB97M-V": 139.2, "PBE0-D3(BJ)": 147.7, "r²SCAN-D4": 144.2, "LC-ωPBE-D3(BJ)": 154.7, "ωB97M-V in C-PCM": 149.5}], "agreement": {"margin": 4.0, "all methods": {"on_each_member's_sign": {"agree": 4, "disagree": 0}, "on_each_pair's_order": {"agree": 5, "disagree": 0, "too_close_to_tell": 1}}, "PBE0-D3(BJ) against ωB97M-V": {"on_each_member's_sign": {"agree": 4, "disagree": 0}, "on_each_pair's_order": {"agree": 5, "disagree": 0, "too_close_to_tell": 1}, "mean_difference": -0.625, "mean_absolute_difference_as_percent_of_the_mean_size": 4.7, "mean_absolute_difference_in_changes_between_members_as_percent_of_their_mean_size": 29.1}, "r²SCAN-D4 against ωB97M-V": {"on_each_member's_sign": {"agree": 4, "disagree": 0}, "on_each_pair's_order": {"agree": 5, "disagree": 0, "too_close_to_tell": 1}, "mean_difference": -4.35, "mean_absolute_difference_as_percent_of_the_mean_size": 6.7, "mean_absolute_difference_in_changes_between_members_as_percent_of_their_mean_size": 33.3}, "LC-ωPBE-D3(BJ) against ωB97M-V": {"on_each_member's_sign": {"agree": 4, "disagree": 0}, "on_each_pair's_order": {"agree": 5, "disagree": 0, "too_close_to_tell": 1}, "mean_difference": 13.6, "mean_absolute_difference_as_percent_of_the_mean_size": 13.2, "mean_absolute_difference_in_changes_between_members_as_percent_of_their_mean_size": 8.2}, "ωB97M-V in C-PCM against ωB97M-V": {"on_each_member's_sign": {"agree": 4, "disagree": 0}, "on_each_pair's_order": {"agree": 5, "disagree": 0, "too_close_to_tell": 1}, "mean_difference": 2.73, "mean_absolute_difference_as_percent_of_the_mean_size": 6.1, "mean_absolute_difference_in_changes_between_members_as_percent_of_their_mean_size": 32.4}}}, {"quantity": "the path's highest free energy above the separate reactants at 25 °C, in kJ/mol", "methods_and_checks": ["Each cluster is a free molecule, whose name gives the bond that breaks after a dash, or as atoms 1 and 2 of its SMILES, and one step's rate isn't a film's etch rate. The functionals' values are def2-TZVPD single points by PySCF 2.15.1, in SMD water unless another continuum is named, on B3LYP-D4's structures, which a learned potential proposed, and with B3LYP-D4's vibrations. Any CCSD(T) is Psi4 1.11's DLPNO, with MP2's correction to the basis limit and ωB97M-V's solvation. The separate reactants are the cluster alone, and the etchant with its waters, each at 1 mol/L but for water, which is pure. Every method's barrier is along the path whose top is the lowest found by ωB97M-V, though it may start from a minimum beside that path, and every method's highest free energy is on that same path, which needn't be the lowest by the other methods. These calculations missed their check against measurements. ωB97M-V's barriers are 13 kJ/mol (17%) off on average for molecules in water, and order 49 of 53 clearly different pairs rightly, but its differences are about as far off as the measured ones are large. Against films' etch rates it's 27 kJ/mol (30%) off for Si, Ge and their compounds, and 44 (54%) too low for metals' oxides. It orders only 24 of 35 clear pairs of films rightly, and wrongly makes nitride faster than silica in dilute HF, and Ge slower than Si in H₂O₂.", "Water's own path also runs in such a bath, so a barrier above water's doesn't mean that this etchant slows the step."], "members": [{"member": "Si(OH)₃–GeH₃", "ωB97M-V": 89.7, "PBE0-D3(BJ)": 84.9, "r²SCAN-D4": 80.5, "LC-ωPBE-D3(BJ)": 102.3, "ωB97M-V in C-PCM": 86.7}, {"member": "Si(GeH₃)(OH)₂–GeH₃", "ωB97M-V": 86.0, "PBE0-D3(BJ)": 79.9, "r²SCAN-D4": 74.9, "LC-ωPBE-D3(BJ)": 97.6, "ωB97M-V in C-PCM": 81.9}, {"member": "Si(GeH₃)₂(OH)–GeH₃", "ωB97M-V": 96.5, "PBE0-D3(BJ)": 96.4, "r²SCAN-D4": 94.4, "LC-ωPBE-D3(BJ)": 111.1, "ωB97M-V in C-PCM": 104.2}, {"member": "Si(GeH₃)₃–GeH₃", "ωB97M-V": 139.2, "PBE0-D3(BJ)": 147.7, "r²SCAN-D4": 144.2, "LC-ωPBE-D3(BJ)": 154.7, "ωB97M-V in C-PCM": 149.5}], "agreement": {"margin": 4.0, "all methods": {"on_each_member's_sign": {"agree": 4, "disagree": 0}, "on_each_pair's_order": {"agree": 5, "disagree": 0, "too_close_to_tell": 1}}, "PBE0-D3(BJ) against ωB97M-V": {"on_each_member's_sign": {"agree": 4, "disagree": 0}, "on_each_pair's_order": {"agree": 5, "disagree": 0, "too_close_to_tell": 1}, "mean_difference": -0.625, "mean_absolute_difference_as_percent_of_the_mean_size": 4.7, "mean_absolute_difference_in_changes_between_members_as_percent_of_their_mean_size": 29.1}, "r²SCAN-D4 against ωB97M-V": {"on_each_member's_sign": {"agree": 4, "disagree": 0}, "on_each_pair's_order": {"agree": 5, "disagree": 0, "too_close_to_tell": 1}, "mean_difference": -4.35, "mean_absolute_difference_as_percent_of_the_mean_size": 6.7, "mean_absolute_difference_in_changes_between_members_as_percent_of_their_mean_size": 33.3}, "LC-ωPBE-D3(BJ) against ωB97M-V": {"on_each_member's_sign": {"agree": 4, "disagree": 0}, "on_each_pair's_order": {"agree": 5, "disagree": 0, "too_close_to_tell": 1}, "mean_difference": 13.6, "mean_absolute_difference_as_percent_of_the_mean_size": 13.2, "mean_absolute_difference_in_changes_between_members_as_percent_of_their_mean_size": 8.2}, "ωB97M-V in C-PCM against ωB97M-V": {"on_each_member's_sign": {"agree": 4, "disagree": 0}, "on_each_pair's_order": {"agree": 5, "disagree": 0, "too_close_to_tell": 1}, "mean_difference": 2.73, "mean_absolute_difference_as_percent_of_the_mean_size": 6.1, "mean_absolute_difference_in_changes_between_members_as_percent_of_their_mean_size": 32.4}}}]}